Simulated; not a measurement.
{"property": "how strain changes a point defect's energies", "host": "bixbyite In2O3", "formula": "In2O3", "defect": "Zn on a site of In paired with an interstitial H", "symbol": "Zn_In–H_i", "method": "Plane-wave PAW DFT, in a supercell of 160 sites with one k-point away from Γ, Gaussian smearing of 0.01 eV and no symmetry, at 0 K and without vibrations, dispersion or spin–orbit coupling. Each charge starts from its own lowest site, structure and spin, which a search of many sites, rebonded shapes and random moves had found in r²SCAN and HSE06, without strain and with an older build. HSE06 relaxed the atoms to 0.005 eV/Å without strain, and to 0.01 at each strain of the series. DD-r²SCAN, r²SCAN and HSEsol each moved the atoms again, without strain. Each method has its own lattice and elastic constants, and its cutoff's middle is 510 eV in HSE06, 570 eV in DD-r²SCAN, 570 eV in r²SCAN and 570 eV in HSEsol. DD-r²SCAN is a dielectric-dependent global hybrid on r²SCAN, whose 23.2% of exact exchange is the inverse of r²SCAN's optical permittivity. Each relaxed cell was searched for lower electronic states, with an open shell's net spin held. A strained one starts from the unstrained structure and magnetic order, so another form may come lower under strain. Dipoles come from the stress less the perfect supercell's, averaged over the defect's own symmetry. Charged formation energies have Kumagai and Oba's correction, with r²SCAN's static permittivity and its slope in the strain. Their dipoles take the band edge's own slope, in place of the program's estimated offset.", "known_error": "Against measurements, and as a share of their mean size, HSE06 missed the volumes of 12 dopants in Si, Ge, GaAs and diamond by 20% on average, the pressure shifts of 16 levels in Si, Ge, GaAs and InP by 19%, and the traceless dipoles of 6 defects in Si and diamond by 26%, with every clear sign right. Most of those levels' shifts are largely the band's own. No other host was checked, and so no oxide or nitride.", "definitions": "Strain and stress are positive in tension. The conventional cell's a lies along x and its b in the plane of x and y, and tensors are listed as xx, yy, zz, yz, xz and xy. The elastic dipole is minus the formation energy's slope in the strain, with the atoms' chemical potentials fixed. The relaxation volume is that energy's slope in the pressure, where 1 Å³ is 6.24 meV/GPa. It's the crystal's change of volume at a fixed number of sites. An atom's listed neighbours are only its nearest, and may leave out bonds that are over about a tenth longer. A charged defect's values depend on where its electrons go, and have the Fermi level tied to the valence band's top unless they name the conduction band. Where a strain splits either edge, dipoles and slopes take its mean, while the series takes the highest valence state and the lowest conduction one. Under biaxial strain the crystal is a film on the named plane with a free face, and under uniaxial stress a bar along the named direction with free sides, both by linear elasticity. Slopes are for the printed orientation under each equivalent plane or direction. The series takes at each sign the one that lowers the energy most, as if the defect could turn. Each charge is oriented and turned by itself, so the difference of two charges' printed slopes needn't be a level's. The values hold only for the printed form and its copies under the host's symmetry. Any form on an unlike site or along an unlike bond wasn't strained, though it can lie close in energy and have slopes of the other sign.", "notes": ["All the methods share a supercell and k-point that needn't have the host's symmetry. Where an unpaired electron has nearly equal orbitals to choose from, that can pick one or turn the dipole.", "r²SCAN has no value for the charge +1, since its spin was shared out differently."], "host_crystal": {"space_group": "Ia-3", "a_b_c_Å": {"HSE06": [10.139, 10.139, 10.139], "DD-r²SCAN": [10.079, 10.079, 10.079], "r²SCAN": [10.157, 10.157, 10.157], "HSEsol": [10.058, 10.058, 10.058]}, "volume_per_atom_Å3": {"HSE06": 13.03, "DD-r²SCAN": 12.8, "r²SCAN": 13.1, "HSEsol": 12.72}, "bulk_modulus_GPa": {"HSE06": 171, "DD-r²SCAN": 186, "r²SCAN": 169, "HSEsol": 183}, "elastic_constants_in_HSE06_GPa": {"C11": 260, "C12": 127, "C44": 67}, "band_gap_eV": {"HSE06": 2.64, "DD-r²SCAN": 3.67, "r²SCAN": 1.67, "HSEsol": 2.68}, "gap_under_pressure_meV_per_GPa": {"HSE06": 37.1, "DD-r²SCAN": 35.6, "r²SCAN": 33.7, "HSEsol": 34.7}, "dipole_to_add_per_unit_charge_for_the_conduction_band_in_HSE06_eV": [6.3, 6.3, 6.3, 0.0, 0.0, 0.0]}, "states": [{"charge": 1, "net_spin_μB": 1, "structure_in_HSE06": {"point_group_within_0.04_Å": "1", "in_words": "One Zn has 4 O at 1.96 to 2.11 Å, and lies 0.22 Å from a site of In, which in the perfect crystal has 6 neighbours at a mean 2.19 Å. One H lies between the sites, with 1 O at 0.98 Å. The host's other largest moves are O by 0.41 Å. The largest moments, in μB, are 0.76 on O.", "nearest_atoms_Å": ["H 0.91 -1.20 1.12", "Zn -0.91 1.20 -1.12", "O 0.51 -0.53 0.53", "O 0.24 0.19 -2.36", "O -2.05 2.19 -2.36", "O 0.52 2.41 -0.15", "O -2.32 -0.04 -0.15", "O -2.21 2.81 0.43"]}, "Bader_charges_and_volumes_in_HSE06": "Zn +1.35 e and 10.5 Å³; H +0.60 e and 1.5 Å³; the perfect host's In +1.97 e and 12.1 Å³; the perfect host's O -1.32 e and 13.6 Å³", "elastic_dipole_eV": {"HSE06": [3.5, -0.6, -0.7, -1.1, 0.4, -0.5], "DD-r²SCAN": [3.2, -0.5, -0.6, -0.9, 0.3, -0.4], "HSEsol": [3.0, -1.4, -1.6, -1.3, 0.5, -0.6]}, "relaxation_volume_Å3": {"HSE06": 0.7, "DD-r²SCAN": 0.6, "HSEsol": 0.0}, "relaxation_volume_with_the_Fermi_level_at_the_conduction_band_Å3": {"HSE06": 6.6, "DD-r²SCAN": 6.3, "HSEsol": 5.6}, "slopes_of_the_formation_energy": {"meV_per_%_of_biaxial_strain": {"(0 0 1)": {"HSE06": -36, "DD-r²SCAN": -33, "HSEsol": -32}, "(0 1 0)": {"HSE06": -33, "DD-r²SCAN": -30, "HSEsol": -29}, "(1 0 0)": {"HSE06": 47, "DD-r²SCAN": 43, "HSEsol": 61}}, "meV_per_%_of_strain_under_uniaxial_stress": {"[1 1 0], [1 0 -1]": {"HSE06": -6, "DD-r²SCAN": -6, "HSEsol": -3}, "[1 -1 0]": {"HSE06": -19, "DD-r²SCAN": -17, "HSEsol": -19}, "[1 0 1]": {"HSE06": -16, "DD-r²SCAN": -14, "HSEsol": -16}, "[0 1 -1]": {"HSE06": 2, "DD-r²SCAN": 3, "HSEsol": 4}, "[0 1 1]": {"HSE06": 30, "DD-r²SCAN": 27, "HSEsol": 38}}}}, {"charge": 0, "net_spin_μB": 0, "structure_in_HSE06": {"point_group_within_0.1_Å": "1", "in_words": "One Zn has 5 O at 2.05 to 2.20 Å, 1 H at 2.11 Å and 1 O at 2.39 Å, and lies 0.29 Å from a site of In, which in the perfect crystal has 6 neighbours at a mean 2.19 Å. One H lies between the sites, with 1 O at 1.00 Å.", "nearest_atoms_Å": ["H 1.04 0.14 -0.12", "Zn -1.04 -0.14 0.12", "O 0.94 0.88 -0.78", "O 0.77 -1.08 0.95", "O -2.03 -1.28 1.50", "O -1.92 1.11 -1.33", "O -1.57 -1.65 -1.28", "O -1.56 1.49 1.41"]}, "Bader_charges_and_volumes_in_HSE06": "Zn +1.37 e and 9.6 Å³; H +0.62 e and 1.3 Å³", "elastic_dipole_eV": {"HSE06": [1.4, -3.0, -2.7, 0.9, -0.5, 0.8], "DD-r²SCAN": [1.0, -3.4, -3.1, 1.0, -0.6, 0.9], "r²SCAN": [0.8, -3.5, -3.2, 0.9, -0.6, 1.0], "HSEsol": [0.9, -3.6, -3.3, 1.0, -0.5, 0.8]}, "relaxation_volume_Å3": {"HSE06": -1.3, "DD-r²SCAN": -1.6, "r²SCAN": -1.9, "HSEsol": -1.7}, "slopes_of_the_formation_energy": {"meV_per_%_of_biaxial_strain": {"(0 0 1)": {"HSE06": -11, "DD-r²SCAN": -6, "r²SCAN": -5, "HSEsol": -6}, "(0 1 0)": {"HSE06": -16, "DD-r²SCAN": -13, "r²SCAN": -11, "HSEsol": -12}, "(1 0 0)": {"HSE06": 71, "DD-r²SCAN": 75, "r²SCAN": 74, "HSEsol": 77}}, "meV_per_%_of_strain_under_uniaxial_stress": {"[1 1 0]": {"HSE06": -14, "DD-r²SCAN": -15, "r²SCAN": -15, "HSEsol": -13}, "[1 -1 0]": {"HSE06": 7, "DD-r²SCAN": 10, "r²SCAN": 11, "HSEsol": 9}, "[1 0 -1]": {"HSE06": -12, "DD-r²SCAN": -12, "r²SCAN": -12, "HSEsol": -11}, "[1 0 1]": {"HSE06": 1, "DD-r²SCAN": 3, "r²SCAN": 4, "HSEsol": 3}, "[0 1 -1]": {"HSE06": 36, "DD-r²SCAN": 39, "r²SCAN": 37, "HSEsol": 40}, "[0 1 1]": {"HSE06": 12, "DD-r²SCAN": 13, "r²SCAN": 13, "HSEsol": 13}}}}], "levels": [{"transition": "(+1/0)", "above_the_valence_band_eV": {"HSE06": 0.41, "DD-r²SCAN": 0.91, "HSEsol": 0.32}, "growth_of_its_distance_from_the_valence_band_meV_per_GPa": {"HSE06": -13, "DD-r²SCAN": -14, "HSEsol": -11}, "growth_of_its_distance_from_the_conduction_band_meV_per_GPa": {"HSE06": 50, "DD-r²SCAN": 49, "HSEsol": 46}}], "agreement_of_the_methods": "Each of the defect's volumes and slopes has 3 to 4 methods. Of the 18 that aren't close to zero, they agree on every sign, and their range is a median 12% of the largest size. They agree on the order of the charges' volumes.", "series_in_HSE06": {"hydrostatic_pressure": {"volume_change_%": [-1.5, 0.0, 1.5], "pressure_GPa": [2.66, 0.0, -2.47], "band_gap_eV": [2.734, 2.637, 2.543], "charge_+1": {"change_in_formation_energy_meV": [7, 0, -13], "the_same_at_the_conduction_band_meV": [104, 0, -107], "mean_distance_from_Zn_to_its_4_nearest_O_Å": [2.023, 2.037, 2.051], "mean_distance_from_H_to_its_1_nearest_O_Å": [0.978, 0.978, 0.977]}, "charge_0": {"change_in_formation_energy_meV": [-25, 0, 18], "mean_distance_from_Zn_to_its_5_nearest_O_Å": [2.113, 2.125, 2.137], "mean_distance_from_H_to_its_1_nearest_O_Å": [1.0, 0.998, 0.995]}, "(+1/0)_above_the_valence_band_eV": [0.382, 0.414, 0.446]}, "biaxial_strain_on_(0 0 1)_unless_another_is_named": {"strain_%": [-2.0, -1.0, 0.0, 1.0, 2.0], "stress_GPa": [-5.54, -2.7, 0.0, 2.56, 4.99], "volume_change_per_unit_strain": 1.02, "band_gap_eV": [2.72, 2.685, 2.637, 2.558, 2.467], "rise_of_the_valence_top_beyond_its_mean_slope_meV": [38, 15, 0, 13, 33], "charge_+1": {"plane": ["(1 0 0)", "(1 0 0)", null, "(0 0 1)", "(0 0 1)"], "change_in_formation_energy_meV": [-112, -48, 0, -29, -60], "the_same_at_the_conduction_band_meV": [-29, 0, 0, -109, -230], "mean_distance_from_Zn_to_its_4_nearest_O_Å": [2.02, 2.028, 2.037, 2.047, 2.057], "mean_distance_from_H_to_its_1_nearest_O_Å": [0.984, 0.98, 0.978, 0.978, 0.979]}, "charge_0": {"plane": ["(1 0 0)", "(1 0 0)", null, "(0 1 0)", "(0 1 0)"], "change_in_formation_energy_meV": [-153, -74, 0, -18, -40], "mean_distance_from_Zn_to_its_5_nearest_O_Å": [2.106, 2.115, 2.125, 2.133, 2.14], "mean_distance_from_H_to_its_1_nearest_O_Å": [1.007, 1.002, 0.998, 0.997, 0.997]}, "(+1/0)_above_the_valence_band_eV": [0.373, 0.388, 0.414, 0.425, 0.434]}, "uniaxial_stress_along_[1 1 0]_unless_another_is_named": {"strain_%": [-1.0, 0.0, 1.0], "stress_GPa": [-1.81, 0.0, 1.74], "volume_change_per_unit_strain": 0.35, "band_gap_eV": [2.654, 2.637, 2.612], "rise_of_the_valence_top_beyond_its_mean_slope_meV": [5, 0, 3], "charge_+1": {"direction": ["[0 1 1]", null, "[1 -1 0]"], "change_in_formation_energy_meV": [-31, 0, -17], "the_same_at_the_conduction_band_meV": [-14, 0, -42], "mean_distance_from_Zn_to_its_4_nearest_O_Å": [2.034, 2.037, 2.038], "mean_distance_from_H_to_its_1_nearest_O_Å": [0.978, 0.978, 0.979]}, "charge_0": {"direction": ["[0 1 -1]", null, "[1 1 0]"], "change_in_formation_energy_meV": [-38, 0, -20], "mean_distance_from_Zn_to_its_5_nearest_O_Å": [2.121, 2.125, 2.118], "mean_distance_from_H_to_its_1_nearest_O_Å": [1.001, 0.998, 0.996]}, "(+1/0)_above_the_valence_band_eV": [0.407, 0.414, 0.411]}}, "run_times": ["HSE06 relaxation and search for lower states of the perfect supercell, in the DFT code (160 atoms): 33 s on one H200.", "HSE06 relaxation and search for lower states, in the DFT code, 2 runs (161 atoms): 35 to 53 s each on one H100.", "HSE06 relaxations and searches for lower states under strain of the perfect supercell, in the DFT code (160 atoms): 53 s on one H100.", "HSE06 relaxations and searches for lower states under strain of the perfect supercell, in the DFT code, 7 runs (160 atoms): 51 to 116 s each on one H200.", "HSE06 relaxations and searches for lower states under strain, in the DFT code, 2 runs (161 atoms): 237 to 298 s each on one H100.", "DD-r²SCAN relaxation and search for lower states of the perfect supercell, in the DFT code (160 atoms): 50 s on one H100.", "DD-r²SCAN relaxation and search for lower states, in the DFT code, 2 runs (161 atoms): 46 to 65 s each on one H100.", "r²SCAN relaxation and search for lower states of the perfect supercell, in the DFT code (160 atoms): 91 s on 16 vCPUs (AMD EPYC).", "r²SCAN relaxation and search for lower states, in the DFT code, 2 runs (161 atoms): 113 to 416 s each on 16 vCPUs (AMD EPYC, AMD EPYC 9755).", "HSEsol relaxation and search for lower states of the perfect supercell, in the DFT code (160 atoms): 105 s on one H200.", "HSEsol relaxation and search for lower states, in the DFT code, 2 runs (161 atoms): 49 to 56 s each on one H100."]}